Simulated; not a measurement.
{"material": "F-43m GaAs(110) on Cmc2₁ ZrGeTe₄(010)", "family": "junctions of semiconductors and insulators", "design": {"substrate": "ZrGeTe4", "film": "GaAs", "fit": 1}, "method": "One abrupt interface between two stoichiometric slabs in vacuum, at 0 K, with the film strained to the substrate. Indices are on the axes of each space group's standard setting. Each crystal was relaxed beforehand in r²SCAN+rVV10 in VASP. The learned potential PET-MAD ranked its faces and endings, and with D3 chose the arrangement, and but for magnetic metals and some other magnets set the film's thinning and inner displacements and each slab's far face, which DFT holds as they are. r²SCAN+rVV10 in our DFT code (PAW, 480 eV, dipole correction) relaxed up to 6 Å on each side of the interface, and the same atoms of each slab alone, for up to three pairs of endings. The values are those of the pair with the highest work of separation less the cost of its two cuts, which is the potential's less what the bare slabs gain in DFT. Band edges are those of the unstrained bulk crystals in HSE06, plus any spin–orbit shift from r²SCAN in VASP, lined up by the atoms' potentials in each slab's middle, and followed to the interface along any field there.", "check_against_measurements": {"summary": "The valence offsets were compared with published measurements on 103 pairs, whatever face was measured, and the conduction offsets on 40, many of them derived from measured gaps. They were 0.91 and 0.93 eV off (root mean square). Half of the valence offsets were within 0.38 eV, but 19 missed by over 1 eV, and the worst by 3.9 eV. Sorted afterwards, those with a face that is said to be made neutral by a partly filled plane, or with a warning of a field, did no better than predicting no change, and those with a gap of over 6 eV were about 1.2 eV off. The work and the dipole are unchecked. About a fifth of the library was added after this comparison: most of its magnets, ordered alloys and semimetals, every crystal of over 24 atoms, and those with Pr, Nd or a noble gas.", "properties": {"valence offset": {"bar": "missed, with a mean error in a change of 0.92 eV, against a bar of 0.35 and 1.76 for predicting no change", "least_change_taken_as_resolved": "0.95 eV"}, "conduction offset": {"bar": "missed, with a mean error in a change of 0.70 eV, against a bar of 0.35 and 1.42 for predicting no change", "least_change_taken_as_resolved": "0.95 eV"}}}, "known_limit": "Our DFT code often warns that a k-mesh, which is shifted off Γ, lacks the crystal's symmetry. For 107 bulk crystals with that warning, the HSE06 gaps were within 0.1 eV of VASP's. Its effect on the slabs is untested.", "warnings": ["Spin–orbit coupling may close or invert ZrGeTe₄'s gap, which these edges don't allow for, so they may be out by a few tenths of an eV.", "Nothing tests how far the two crystals would react in time, or whether this interface could be grown. Other faces, endings or oxygen contents can give very different values."], "substrate": {"formula": "ZrGeTe4", "space_group": "Cmc2_1", "lattice_lengths_A": [3.995, 16.255, 11.091], "face": "(010)", "cells_in_the_ending": 1, "outer_planes_before_relaxing": "Te, Te at 1.3 Å, Te at 1.7 Å, Zr at 2.2 Å", "on_the_relaxed_bare_face": "each element's outermost atom lies at a depth of 0.0 Å for Te, 2.2 Å for Zr and 3.4 Å for Ge", "hse06_gap_eV": 0.64, "r2scan_rvv10_gap_without_spin_orbit_coupling_eV": 0.45, "spin_orbit_coupling_included": true, "bare_ionisation_energy_eV": 4.76, "bare_electron_affinity_eV": 4.12}, "film": {"formula": "GaAs", "space_group": "F-43m", "lattice_lengths_A": [5.65, 5.65, 5.65], "face": "(110)", "cells_in_the_ending": 1, "outer_planes_before_relaxing": "GaAs, GaAs at 2.0 Å", "on_the_relaxed_bare_face": "each element's outermost atom lies at a depth of 0.0 Å for As and 0.7 Å for Ga", "note": "The lattice lengths are the unstrained crystal's, and the bare levels the strained film's.", "hse06_gap_eV": 1.31, "r2scan_rvv10_gap_without_spin_orbit_coupling_eV": 1.02, "spin_orbit_coupling_included": true, "bare_ionisation_energy_eV": 5.16, "bare_electron_affinity_eV": 3.85}, "fit": "2 cells of GaAs(110) on 1 of ZrGeTe₄(010), with [1-10] along [100], in 44.3 Å² and 84 atoms; the film is strained by +0.0% and −1.8% in the plane and +0.8% along its normal", "values": {"valence_offset_eV": 0.08, "conduction_offset_eV": 0.75, "work_of_separation_J_per_m2": 0.35, "shortest_distance_across_A": 2.98, "interface_dipole_eV": 0.48, "alignment": "between types I and II, as the two valence edges are nearly level"}, "standard_errors": {}, "definitions": {"valence_offset_eV": "The film's valence edge less the substrate's.", "conduction_offset_eV": "The film's conduction edge less the substrate's.", "work_of_separation_J_per_m2": "The energy to part the interface into two relaxed slabs, with the film still strained.", "shortest_distance_across_A": "The shortest distance between an atom of the substrate and one of the film.", "interface_dipole_eV": "How far joining raises the film's levels against the substrate's, from where a common vacuum level puts them."}, "search": ["the learned potential PET-MAD, with D3's dispersion, relaxed 32 placings, and has a work of separation of 0.34 J/m² for this one", "ZrGeTe₄ ends, before relaxing and in one cell of its face, in Te, Te at 1.3 Å, Te at 1.7 Å, Zr at 2.2 Å", "GaAs ends, before relaxing and in one cell of its face, in GaAs, GaAs at 2.0 Å"], "other_endings": [], "bonding": "shortest distance across 2.98 Å (Ga–Te, the film's atom first); contacts within 1.17 times their covalent radii and 0.7 Å of both atoms' shortest: Ga–Te 2.3 per nm² at 2.98 Å", "structure": {"cell_A": [[3.995, 0.0, 0.0], [0.0, 11.091, 0.0], [0.0, 0.0, 61.44]], "symbols": "Te Te Te Zr Te Ge Ge Te Zr Te Te Te Te Te Te Zr Te Ge Ge Te Zr Te Te Te Te Te Te Zr Te Ge Ge Te Zr Te Te Te Ga As Ga As Ga As Ga As Ga As Ga As Ga As Ga As Ga As Ga As Ga As Ga As Ga As Ga As Ga As Ga As Ga As Ga As Ga As Ga As Ga As Ga As Ga As Ga As", "substrate_atoms": 36, "positions_from_the_learned_potential_A": [[0.01, 10.73, 6.6], [0.0, 2.08, 7.83], [1.99, 8.04, 8.19], [2.0, 0.02, 8.72], [2.0, 4.7, 9.84], [3.99, 7.69, 9.95], [2.0, 2.13, 10.64], [0.0, 10.26, 10.75], [4.0, 5.55, 11.86], [4.0, 2.52, 12.38], [2.0, 7.61, 12.71], [2.0, 5.22, 14.05], [2.0, 10.76, 14.64], [2.0, 2.07, 15.97], [0.0, 8.07, 16.3], [4.0, 0.01, 16.82], [0.0, 4.7, 17.96], [2.0, 7.66, 18.05], [0.0, 2.12, 18.76], [2.0, 10.24, 18.86], [2.0, 5.55, 19.99], [2.0, 2.52, 20.51], [4.0, 7.61, 20.84], [4.0, 5.22, 22.17], [4.0, 10.76, 22.77], [4.0, 2.07, 24.1], [2.0, 8.07, 24.43], [2.0, 0.0, 24.92], [2.0, 4.7, 26.05], [0.0, 7.68, 26.17], [1.99, 2.13, 26.85], [0.0, 10.24, 26.97], [0.0, 5.56, 28.08], [3.99, 2.51, 28.61], [2.0, 7.62, 28.87], [2.0, 5.28, 30.31], [0.0, 9.96, 54.17], [2.0, 0.05, 54.84], [2.01, 1.22, 52.67], [0.01, 8.17, 52.56], [0.01, 9.57, 50.55], [2.01, 10.97, 50.58], [2.0, 1.23, 48.55], [0.01, 8.17, 48.55], [0.01, 9.55, 46.54], [2.01, 10.94, 46.54], [2.0, 1.23, 44.53], [0.01, 8.17, 44.53], [0.01, 9.55, 42.51], [2.01, 10.94, 42.51], [2.0, 1.23, 40.5], [0.01, 8.17, 40.5], [0.01, 9.55, 38.48], [2.01, 10.94, 38.48], [2.01, 1.25, 36.49], [0.01, 8.19, 36.46], [0.01, 9.49, 34.36], [2.01, 10.91, 34.5], [2.01, 1.6, 32.9], [0.01, 8.38, 32.2], [0.0, 4.41, 54.17], [2.0, 5.59, 54.84], [2.01, 6.76, 52.67], [0.01, 2.62, 52.56], [0.01, 4.02, 50.55], [2.01, 5.42, 50.58], [2.0, 6.78, 48.55], [0.01, 2.62, 48.55], [0.01, 4.0, 46.54], [2.01, 5.4, 46.54], [2.0, 6.78, 44.53], [0.01, 2.62, 44.53], [0.01, 4.0, 42.51], [2.01, 5.4, 42.51], [2.0, 6.78, 40.5], [0.01, 2.62, 40.5], [0.01, 4.0, 38.48], [2.01, 5.4, 38.48], [2.01, 6.79, 36.47], [0.01, 2.65, 36.46], [0.01, 4.02, 34.4], [2.01, 5.42, 34.46], [2.01, 7.06, 32.65], [0.01, 2.79, 32.23]], "relaxed_positions_A": [[0.01, 10.73, 6.6], [0.0, 2.08, 7.83], [1.99, 8.04, 8.19], [2.0, 0.02, 8.72], [2.0, 4.7, 9.84], [3.99, 7.69, 9.95], [2.0, 2.13, 10.64], [0.0, 10.26, 10.75], [4.0, 5.55, 11.86], [4.0, 2.52, 12.38], [2.0, 7.61, 12.71], [2.0, 5.22, 14.05], [2.0, 10.76, 14.64], [2.0, 2.07, 15.97], [0.0, 8.07, 16.3], [4.0, 0.01, 16.82], [0.0, 4.7, 17.96], [2.0, 7.66, 18.05], [0.0, 2.12, 18.76], [2.0, 10.24, 18.86], [2.0, 5.55, 19.99], [2.0, 2.52, 20.51], [4.0, 7.61, 20.84], [4.0, 5.22, 22.17], [4.0, 10.76, 22.77], [4.0, 2.07, 24.1], [2.0, 8.07, 24.43], [2.0, 0.01, 24.95], [2.0, 4.7, 26.08], [0.0, 7.67, 26.18], [2.0, 2.12, 26.87], [0.0, 10.24, 26.98], [0.0, 5.56, 28.1], [3.99, 2.51, 28.63], [2.0, 7.62, 28.88], [2.0, 5.28, 30.34], [0.0, 9.96, 54.19], [2.0, 0.05, 54.86], [2.01, 1.22, 52.69], [0.01, 8.17, 52.58], [0.01, 9.57, 50.57], [2.01, 10.97, 50.6], [2.01, 1.24, 48.57], [0.01, 8.17, 48.57], [0.01, 9.55, 46.56], [2.01, 10.95, 46.56], [2.01, 1.24, 44.55], [0.01, 8.17, 44.55], [0.01, 9.55, 42.53], [2.01, 10.95, 42.53], [2.01, 1.24, 40.52], [0.01, 8.17, 40.52], [0.01, 9.55, 38.5], [2.01, 10.95, 38.5], [2.01, 1.25, 36.51], [0.01, 8.19, 36.47], [0.01, 9.49, 34.38], [2.01, 10.91, 34.52], [2.01, 1.59, 32.92], [0.01, 8.38, 32.21], [0.0, 4.42, 54.19], [2.0, 5.6, 54.86], [2.01, 6.77, 52.69], [0.01, 2.62, 52.58], [0.01, 4.03, 50.57], [2.01, 5.43, 50.6], [2.01, 6.78, 48.57], [0.01, 2.63, 48.57], [0.01, 4.01, 46.56], [2.01, 5.4, 46.56], [2.01, 6.78, 44.55], [0.01, 2.63, 44.55], [0.01, 4.01, 42.53], [2.01, 5.4, 42.53], [2.01, 6.78, 40.52], [0.01, 2.63, 40.52], [0.01, 4.01, 38.5], [2.01, 5.4, 38.5], [2.01, 6.79, 36.51], [0.01, 2.65, 36.47], [0.01, 4.01, 34.42], [2.01, 5.42, 34.48], [2.01, 7.09, 32.72], [0.01, 2.79, 32.26]], "largest_force_eV_per_A": 0.03}, "run_times": ["structure search with the learned potential PET-MAD and D3 (84 atoms): 160 s on 16 vCPUs (AMD EPYC).", "r²SCAN+rVV10 potentials and edges of a bulk crystal in our DFT code, 2 runs (2 to 12 atoms): 9 to 12 s each on 16 vCPUs (AMD EPYC, Intel Xeon).", "HSE06 band edges of a bulk crystal in our DFT code, 2 runs (2 to 12 atoms): 11 to 29 s each on 16 vCPUs (AMD EPYC, Intel Xeon).", "r²SCAN+rVV10 relaxation of a slab in our DFT code, 3 runs (36 to 84 atoms): 39 to 240 s each on 16 vCPUs (AMD EPYC, Intel Xeon).", "r²SCAN+rVV10 single point of a slab in our DFT code, 3 runs (36 to 84 atoms): 25 to 88 s each on 16 vCPUs (AMD EPYC)."]}